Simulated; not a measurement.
{"formula": "K2GaAsI6", "space_group": "R3", "property": "Bader charges", "method": {"name": "r²SCAN+rVV10, with Bader's analysis of the density", "program": "our DFT code", "known_error": "In our tests on over 100 crystals, our DFT code's and VASP's mean charges of an element differed by 0.01 e in the median, and by about 0.3 e at most, in perchlorates, where our DFT code's match a calculation with all the electrons."}, "notes": ["A Bader charge is not an oxidation state: in a salt it's usually smaller, and in an alloy it also counts how the atoms share the space.", "Our own script averages the atoms' charges, and gives any maximum of the density on a bond between two like atoms of a non-metal or metalloid to those atoms.", "The values leave out spin–orbit coupling.", "The remaining notes are on the crystal's structure and ground state.", "The ground state's two gaps alone don't show whether spin–orbit coupling has inverted the bands.", "With spin–orbit coupling a gap in r²SCAN+rVV10 is usually too narrow, unless the bands are inverted, so it needn't be nearer the real one than the gap without."], "caution": "The crystal's structure or ground state is in some doubt; see the notes after the results.", "values": {"mean_charges_e": {"K": 0.86, "Ga": 0.6, "As": 0.58, "I": -0.49}, "mean_basin_volumes_Å3": {"K": 25.3, "Ga": 19.9, "As": 18.9, "I": 49.9}}, "structure": {"cell": {"a": 8.216, "c": 19.959}, "sites": [["K", "3a", 0, 0, 0], ["K", "3a", 0, 0, 0.496], ["Ga", "3a", 0, 0, 0.2313], ["As", "3a", 0, 0, 0.7292], ["I", "9b", 0.0116, 0.4366, 0.4752], ["I", "9b", 0.1004, 0.7546, 0.3104]], "relaxed_in": "r²SCAN+rVV10", "starting_structure": "a guess, made by putting other elements into a known structure and scaling its cell"}, "ground_state": {"method": "r²SCAN+rVV10", "program": "our DFT code", "energy_above_hull_meV_per_atom": 157, "magnetic_order": "none"}, "notes_on_the_results": {"notes": ["The remaining notes are on the crystal's structure and ground state.", "The crystal's relaxation moved far from the starting structure.", "In r²SCAN+rVV10, a gap as narrow as this crystal's is often half the real one, or less."]}, "run_times": {"this_property": ["Our DFT code, r²SCAN+rVV10 single point with Bader charges (10 atoms, 5×5×5 k-mesh): 47 s on 4 vCPUs (Intel Xeon)."]}}